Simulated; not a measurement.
{"material": "I-42d SiO₂(101) on R-3 NiTiO₃(0001)", "family": "junctions of semiconductors and insulators", "design": {"substrate": "NiTiO3", "film": "SiO2 I-42d", "fit": 1}, "method": "One abrupt interface between two stoichiometric slabs in vacuum, at 0 K, with the film strained to the substrate. Indices are on the axes of each space group's standard setting. Each crystal was relaxed beforehand in r²SCAN+rVV10 in VASP. The learned potential PET-MAD ranked its faces and endings, and with D3 chose the arrangement, and but for magnetic metals and some other magnets set the film's thinning and inner displacements and each slab's far face, which DFT holds as they are. r²SCAN+rVV10 in our DFT code (PAW, 480 eV, dipole correction) relaxed up to 6 Å on each side of the interface, and the same atoms of each slab alone, for up to three pairs of endings. The values are those of the pair with the highest work of separation less the cost of its two cuts, which is the potential's less what the bare slabs gain in DFT. That pair's bare film is then compared, by its shape, with a table, made once beforehand, of the substrates that this library's calculations relaxed for the same cut of its face. Here the most like of them lies clearly above the lowest in a cell that tiles this one, of those with no more paired anions. So the film is also started from that lowest slab, strained to fit, and relaxed and run in the same way as the search's. It ends 0.64 J/m² lower, so the work of separation, the film's bare levels and the dipole are that film's. The field that carries the film's band edges to the interface in the joined cell is still fitted with the search's own film. Band edges are those of the unstrained bulk crystals in HSE06, plus any spin–orbit shift, lined up by the atoms' potentials in each slab's middle, and followed to the interface along any field there.", "check_against_measurements": {"summary": "The valence offsets were compared with published measurements on 103 pairs, whatever face was measured, and the conduction offsets on 40, many of them derived from measured gaps. They were 0.91 and 0.93 eV off (root mean square). Half of the valence offsets were within 0.38 eV, but 19 missed by over 1 eV, and the worst by 3.9 eV. Sorted afterwards, those with a face that is said to be made neutral by a partly filled plane, or with a warning of a field, did no better than predicting no change, and those with a gap of over 6 eV were about 1.2 eV off. The work and the dipole are unchecked. About a fifth of the library was added after this comparison: most of its magnets, ordered alloys and semimetals, every crystal of over 24 atoms, and those with Pr, Nd or a noble gas.", "properties": {"valence offset": {"bar": "missed, with a mean error in a change of 0.92 eV, against a bar of 0.35 and 1.76 for predicting no change", "least_change_taken_as_resolved": "0.95 eV"}, "conduction offset": {"bar": "missed, with a mean error in a change of 0.70 eV, against a bar of 0.35 and 1.42 for predicting no change", "least_change_taken_as_resolved": "0.95 eV"}}}, "known_limit": "Our DFT code often warns that a k-mesh, which is shifted off Γ, lacks the crystal's symmetry. For 107 bulk crystals with that warning, the HSE06 gaps were within 0.1 eV of VASP's. Its effect on the slabs is untested.", "warnings": ["HSE06 can miss a magnet's gap by over 1 eV. It makes those of iron(III)'s and chromium(III)'s oxides too wide, and those of manganese(II)'s compounds too narrow.", "Nothing tests how far the two crystals would react in time, or whether this interface could be grown. Other faces, endings or oxygen contents can give very different values."], "caution": "Some of these results are doubtful; see the notes after them.", "substrate": {"formula": "NiTiO3", "space_group": "R-3", "lattice_lengths_A": [5.018, 5.018, 13.658], "face": "(0001)", "cells_in_the_ending": 1, "outer_planes_before_relaxing": "Ni, O₃ at 0.9 Å, Ti at 1.7 Å, Ti at 2.4 Å", "on_the_relaxed_bare_face": "each element's outermost atom lies at a depth of 0.0 Å for Ni, 0.5 Å for O and 1.3 Å for Ti", "hse06_gap_eV": 4.16, "r2scan_rvv10_gap_without_spin_orbit_coupling_eV": 2.34, "spin_orbit_coupling_included": false, "bare_ionisation_energy_eV": 6.53, "bare_electron_affinity_eV": 2.37}, "film": {"formula": "SiO2", "space_group": "I-42d", "lattice_lengths_A": [4.886, 4.886, 7.298], "face": "(101)", "cells_in_the_ending": 2, "outer_planes_before_relaxing": "O, O at 0.4 Å, Si₂O at 0.9 Å, O₂ at 2.5 Å", "on_the_relaxed_bare_face": "each element's outermost atom lies at a depth of 0.0 Å for O and 1.2 Å for Si", "note": "The lattice lengths are the unstrained crystal's, and the bare levels the strained film's.", "hse06_gap_eV": 7.83, "r2scan_rvv10_gap_without_spin_orbit_coupling_eV": 6.53, "spin_orbit_coupling_included": false, "bare_ionisation_energy_eV": 9.67, "bare_electron_affinity_eV": 1.84}, "fit": "2 cells of SiO₂(101) on 2 of NiTiO₃(0001), with [010] along [2-1-10], in 43.6 Å² and 140 atoms; the film is strained by +2.7% and −1.0% in the plane and +0.1% along its normal", "values": {"valence_offset_eV": -0.68, "conduction_offset_eV": 2.98, "work_of_separation_J_per_m2": 1.06, "shortest_distance_across_A": 1.7, "interface_dipole_eV": 2.45, "alignment": "straddling (type I), with the lower conduction edge in NiTiO₃ and the higher valence edge in NiTiO₃"}, "standard_errors": {"valence_offset_eV": 0.21, "conduction_offset_eV": 0.21, "interface_dipole_eV": 0.21}, "definitions": {"valence_offset_eV": "The film's valence edge less the substrate's.", "conduction_offset_eV": "The film's conduction edge less the substrate's.", "work_of_separation_J_per_m2": "The energy to part the interface into two relaxed slabs, with the film still strained.", "shortest_distance_across_A": "The shortest distance between an atom of the substrate and one of the film.", "interface_dipole_eV": "How far joining raises the film's levels against the substrate's, from where a common vacuum level puts them.", "standard_errors": "Rough allowances for tied endings, a field in a slab, charge in r²SCAN's bands or a semimetal's gap on the k-mesh. They aren't statistical, and leave out the method's own error."}, "search": ["the learned potential PET-MAD, with D3's dispersion, relaxed 64 placings of 2 pairs of endings, and has a work of separation of 1.74 J/m² for this one, against its own bare slabs", "NiTiO₃ ends, before relaxing and in one cell of its face, in Ni, O₃ at 0.9 Å, Ti at 1.7 Å, Ti at 2.4 Å", "SiO₂(101) is made neutral by a partly filled outer plane, and ends, before relaxing and in 2 cells of its face, in O, O at 0.4 Å, Si₂O at 0.9 Å, O₂ at 2.5 Å", "the potential has no spin, and was given Mg in place of Ni"], "other_endings": ["with SiO₂ ending in O, Si₂O₂ at 1.6 Å, O₂ at 2.0 Å, Si₂O₂ at 2.5 Å, the search's own cells rank 1.35 J/m² behind in the same DFT, and that pair was taken no further"], "bonding": "shortest distance across 1.70 Å (Si–O, the film's atom first); contacts within 1.17 times their covalent radii and 0.7 Å of both atoms' shortest: Si–O 4.6 per nm² at 1.70–1.74 Å, O–Ni 6.9 per nm² at 1.86–2.14 Å", "magnetism": ["bulk NiTiO₃ is antiferromagnetic, with 1.6 µB on Ni, which came lowest from 8 collinear starts in VASP's r²SCAN before it was relaxed, by 3 meV for each magnetic atom; longer and non-collinear orders weren't tried, and the real crystal's may differ", "in our DFT code's spheres, which differ from VASP's, its magnetic atoms nearest the interface have 1.6 µB on Ni, against 1.5 µB on Ni at the bare face; inside the slab they have 1.6 µB on Ni", "NiTiO₃'s cells are counted as magnetic ones, and its slab's moments needn't cancel", "with spins started as in the bulk, the joined cell has 0.0 µB, and its parts 0.0"], "moments_of_the_structures_atoms_bohr_magnetons": [1.53, 0.07, 0.07, 0.07, 0.01, -0.04, -0.07, -0.07, -0.07, -1.63, -1.63, -0.07, -0.07, -0.07, -0.04, 0.04, 0.07, 0.07, 0.07, 1.62, 1.61, 0.07, 0.07, 0.07, 0.05, -0.04, -0.07, -0.08, -0.07, -1.62, -1.62, -0.07, -0.07, -0.07, -0.04, 0.0, 0.01, 0.04, 0.04, 1.56, 1.53, 0.07, 0.07, 0.07, 0.01, -0.04, -0.07, -0.07, -0.07, -1.63, -1.63, -0.07, -0.07, -0.07, -0.04, 0.04, 0.07, 0.07, 0.07, 1.62, 1.61, 0.07, 0.07, 0.07, 0.05, -0.04, -0.07, -0.07, -0.07, -1.62, -1.62, -0.07, -0.07, -0.06, -0.02, 0.01, 0.02, 0.05, 0.03, 1.57, 0.05, 0.0, 0.0, -0.0, -0.0, 0.0, 0.0, -0.0, -0.0, -0.0, -0.0, -0.0, 0.0, -0.0, -0.0, -0.0, -0.0, -0.0, -0.0, -0.0, 0.0, -0.0, 0.0, -0.0, -0.0, 0.0, 0.0, -0.0, -0.0, 0.0, 0.0, -0.0, 0.0, 0.0, 0.0, 0.0, 0.0, -0.0, 0.0, 0.0, 0.0, 0.0, 0.0, 0.0, -0.0, 0.0, 0.0, 0.0, 0.0, 0.0, -0.0, 0.0, 0.0, 0.01, 0.01, -0.0, 0.0, 0.04, 0.09, 0.05], "structure": {"cell_A": [[5.018, 0.0, 0.0], [0.0, 8.692, 0.0], [0.0, 0.0, 51.2]], "symbols": "Ni O O O Ti Ti O O O Ni Ni O O O Ti Ti O O O Ni Ni O O O Ti Ti O O O Ni Ni O O O Ti Ti O O O Ni Ni O O O Ti Ti O O O Ni Ni O O O Ti Ti O O O Ni Ni O O O Ti Ti O O O Ni Ni O O O Ti Ti O O O Ni O O O Si Si O O Si Si O O O O O O Si Si O O Si Si O O O O O O Si Si O O Si Si O O O O O O Si Si O O Si Si O O O O O O Si Si O O Si Si O O O", "substrate_atoms": 80, "positions_from_the_learned_potential_A": [[2.51, 1.45, 6.69], [1.62, 3.08, 7.04], [4.36, 1.4, 7.04], [4.05, 4.21, 7.04], [5.02, 2.9, 7.88], [5.02, 8.69, 8.38], [0.84, 4.21, 9.25], [0.72, 1.51, 9.25], [3.46, 2.97, 9.25], [2.51, 1.45, 10.21], [5.02, 2.9, 10.74], [1.69, 0.14, 11.68], [1.79, 2.81, 11.68], [4.05, 1.39, 11.68], [2.51, 4.35, 12.47], [2.51, 1.45, 13.09], [0.82, 1.31, 13.88], [3.23, 2.98, 13.88], [3.48, 0.06, 13.88], [0.0, 2.9, 14.83], [5.02, 0.0, 15.28], [4.2, 1.59, 16.23], [4.3, 4.26, 16.23], [1.54, 2.84, 16.23], [2.51, 1.45, 17.03], [5.02, 2.9, 17.64], [3.33, 2.76, 18.44], [3.23, 0.09, 18.44], [0.97, 1.51, 18.44], [2.5, 4.34, 19.34], [2.53, 1.44, 19.93], [1.65, 3.03, 20.81], [4.35, 1.34, 20.87], [4.05, 4.23, 20.78], [4.98, 2.92, 21.66], [0.11, 8.59, 22.15], [0.84, 4.16, 22.99], [0.61, 1.56, 23.24], [3.45, 2.93, 22.94], [2.6, 1.51, 23.92], [5.02, 5.8, 6.69], [4.13, 7.43, 7.04], [1.85, 5.75, 7.04], [1.54, 8.56, 7.04], [2.51, 7.24, 7.88], [2.51, 4.35, 8.38], [3.35, 8.56, 9.25], [3.23, 5.86, 9.25], [0.95, 7.32, 9.25], [5.02, 5.8, 10.21], [2.51, 7.24, 10.74], [4.2, 4.49, 11.68], [4.3, 7.16, 11.68], [1.54, 5.74, 11.68], [0.0, 8.69, 12.47], [5.02, 5.79, 13.09], [3.33, 5.65, 13.88], [0.72, 7.33, 13.88], [0.97, 4.4, 13.88], [2.51, 7.24, 14.83], [2.51, 4.35, 15.28], [1.69, 5.94, 16.23], [1.79, 8.61, 16.23], [4.05, 7.19, 16.23], [0.0, 5.79, 17.03], [2.51, 7.24, 17.64], [0.82, 7.1, 18.44], [0.72, 4.43, 18.44], [3.48, 5.85, 18.44], [5.01, 0.01, 19.35], [5.01, 5.8, 19.93], [4.18, 7.43, 20.89], [1.83, 5.73, 20.81], [1.6, 8.65, 20.97], [2.51, 7.09, 21.84], [2.47, 4.26, 22.19], [3.44, 8.41, 23.3], [3.24, 5.75, 22.99], [0.94, 7.24, 22.97], [4.9, 5.46, 24.09], [1.5, 4.9, 44.51], [3.37, 3.42, 43.09], [0.98, 3.51, 42.24], [2.04, 4.42, 43.17], [4.51, 3.05, 42.07], [2.44, 5.54, 41.97], [4.53, 1.5, 41.6], [0.19, 0.91, 40.24], [2.75, 5.25, 40.44], [1.46, 8.59, 40.4], [4.08, 4.06, 40.49], [3.17, 6.59, 39.68], [0.72, 2.23, 39.44], [4.0, 0.28, 39.42], [1.51, 4.7, 39.56], [2.65, 8.09, 39.36], [0.26, 3.75, 39.29], [2.04, 8.29, 37.89], [4.55, 3.94, 37.89], [0.03, 3.85, 36.36], [2.54, 8.2, 36.36], [1.28, 2.83, 36.26], [3.79, 7.17, 36.26], [3.07, 0.94, 35.86], [0.56, 5.29, 35.86], [3.79, 3.4, 35.45], [1.28, 7.75, 35.45], [2.54, 2.38, 35.35], [0.03, 6.72, 35.35], [2.04, 2.28, 33.82], [4.55, 6.63, 33.82], [0.03, 6.54, 32.29], [2.54, 2.19, 32.29], [1.28, 5.52, 32.2], [3.79, 1.17, 32.2], [3.07, 3.63, 31.79], [0.56, 7.98, 31.79], [3.79, 6.09, 31.38], [1.28, 1.74, 31.38], [2.54, 5.07, 31.29], [0.03, 0.72, 31.29], [2.04, 4.97, 29.76], [4.55, 0.63, 29.76], [4.37, 0.91, 28.2], [1.92, 5.25, 28.17], [0.34, 8.59, 27.42], [2.95, 4.35, 27.33], [2.21, 6.81, 27.94], [4.72, 2.43, 27.82], [2.83, 0.62, 27.85], [0.45, 4.91, 27.6], [1.88, 8.19, 27.19], [4.43, 3.81, 27.05], [2.24, 8.05, 25.61], [4.59, 3.58, 25.39], [0.28, 2.13, 24.87], [3.73, 8.08, 24.96], [4.6, 6.85, 25.32], [1.71, 2.13, 25.48], [4.2, 0.97, 25.25]], "relaxed_positions_A": [[2.51, 1.45, 6.69], [1.62, 3.08, 7.04], [4.36, 1.4, 7.04], [4.05, 4.21, 7.04], [5.02, 2.9, 7.88], [5.02, 8.69, 8.38], [0.84, 4.21, 9.25], [0.72, 1.51, 9.25], [3.46, 2.97, 9.25], [2.51, 1.45, 10.21], [5.02, 2.9, 10.74], [1.69, 0.14, 11.68], [1.79, 2.81, 11.68], [4.05, 1.39, 11.68], [2.51, 4.35, 12.47], [2.51, 1.45, 13.09], [0.82, 1.31, 13.88], [3.23, 2.98, 13.88], [3.48, 0.06, 13.88], [0.0, 2.9, 14.83], [5.02, 0.0, 15.28], [4.2, 1.59, 16.23], [4.3, 4.26, 16.23], [1.54, 2.84, 16.23], [2.51, 1.45, 17.03], [5.02, 2.9, 17.64], [3.33, 2.76, 18.44], [3.23, 0.09, 18.44], [0.97, 1.51, 18.44], [2.5, 4.34, 19.38], [2.53, 1.44, 19.85], [1.65, 3.0, 20.78], [4.33, 1.33, 20.83], [4.05, 4.26, 20.75], [4.98, 2.93, 21.62], [0.12, 8.61, 22.08], [0.82, 4.19, 22.94], [0.62, 1.58, 23.2], [3.43, 2.87, 22.9], [2.58, 1.48, 23.93], [5.02, 5.8, 6.69], [4.13, 7.43, 7.04], [1.85, 5.75, 7.04], [1.54, 8.56, 7.04], [2.51, 7.24, 7.88], [2.51, 4.35, 8.38], [3.35, 8.56, 9.25], [3.23, 5.86, 9.25], [0.95, 7.32, 9.25], [5.02, 5.8, 10.21], [2.51, 7.24, 10.74], [4.2, 4.49, 11.68], [4.3, 7.16, 11.68], [1.54, 5.74, 11.68], [0.0, 8.69, 12.47], [5.02, 5.79, 13.09], [3.33, 5.65, 13.88], [0.72, 7.33, 13.88], [0.97, 4.4, 13.88], [2.51, 7.24, 14.83], [2.51, 4.35, 15.28], [1.69, 5.94, 16.23], [1.79, 8.61, 16.23], [4.05, 7.19, 16.23], [0.0, 5.79, 17.03], [2.51, 7.24, 17.64], [0.82, 7.1, 18.44], [0.72, 4.43, 18.44], [3.48, 5.85, 18.44], [5.02, 0.01, 19.38], [5.02, 5.8, 19.84], [4.2, 7.41, 20.84], [1.8, 5.72, 20.78], [1.64, 8.67, 20.94], [2.53, 7.08, 21.78], [2.48, 4.25, 22.19], [3.46, 8.39, 23.24], [3.28, 5.75, 22.94], [0.94, 7.23, 22.92], [5.04, 5.68, 23.86], [1.49, 4.89, 44.48], [3.36, 3.41, 43.06], [0.97, 3.5, 42.21], [2.03, 4.42, 43.14], [4.5, 3.05, 42.04], [2.43, 5.53, 41.94], [4.52, 1.49, 41.57], [0.18, 0.91, 40.21], [2.73, 5.25, 40.42], [1.45, 8.58, 40.37], [4.06, 4.06, 40.46], [3.16, 6.58, 39.65], [0.71, 2.23, 39.41], [3.99, 0.27, 39.39], [1.5, 4.69, 39.53], [2.63, 8.09, 39.33], [0.25, 3.75, 39.26], [2.03, 8.28, 37.86], [4.53, 3.94, 37.86], [0.02, 3.84, 36.33], [2.53, 8.19, 36.33], [1.27, 2.82, 36.23], [3.78, 7.17, 36.23], [3.06, 0.94, 35.83], [0.55, 5.28, 35.83], [3.78, 3.4, 35.42], [1.27, 7.74, 35.42], [2.53, 2.37, 35.32], [0.02, 6.72, 35.32], [2.03, 2.28, 33.79], [4.53, 6.63, 33.79], [0.02, 6.53, 32.26], [2.53, 2.19, 32.26], [1.27, 5.51, 32.17], [3.78, 1.17, 32.17], [3.06, 3.63, 31.76], [0.55, 7.97, 31.76], [3.78, 6.08, 31.35], [1.27, 1.74, 31.35], [2.53, 5.06, 31.26], [0.02, 0.72, 31.26], [2.03, 4.97, 29.73], [4.53, 0.62, 29.73], [4.36, 0.91, 28.16], [1.91, 5.25, 28.14], [0.34, 8.6, 27.39], [2.95, 4.35, 27.31], [2.19, 6.81, 27.92], [4.71, 2.44, 27.81], [2.82, 0.62, 27.82], [0.44, 4.9, 27.58], [1.87, 8.19, 27.16], [4.42, 3.81, 27.0], [2.24, 8.03, 25.58], [4.55, 3.54, 25.37], [0.25, 2.15, 24.81], [3.71, 8.08, 24.89], [4.59, 6.84, 25.25], [1.7, 2.15, 25.44], [4.2, 0.96, 25.22]], "largest_force_eV_per_A": 0.045}, "notes_on_the_results": {"warnings": ["The slab of NiTiO₃ carries a field, by which its levels are put 0.42 eV lower at the interface than in its middle. The values are less sure for that.", "The slab of SiO₂ carries a field, by which its levels are put 1.35 eV higher at the interface than in its middle. The values are less sure for that.", "Alone, the slab of SiO₂ has states deep in its gap, as a face that isn't fully reconstructed does. Its bare levels, the dipole and the work may therefore be far from a real surface's, and so may the line-up where the crystals hardly bond.", "The joined cell has rearranged, moving an atom of O in SiO₂ by 3.3 Å, and another search could end elsewhere.", "Alone, the slab of SiO₂ has rearranged, moving an atom of O by 2.6 Å. Its bare levels are that slab's, and the work is measured against it.", "The joined cell is the search's own, and wasn't started again from the lower bare film, so it may not be the lowest. A lower one would have a higher work, and could have another line-up and dipole.", "The comparison with measurements had each search's own bare slabs and joined cell, so it doesn't test a work that is found this way."]}, "run_times": ["structure search with the learned potential PET-MAD and D3 (140 atoms): 524 s on 16 vCPUs (AMD EPYC).", "r²SCAN+rVV10 potentials and edges of a bulk crystal in our DFT code, 2 runs (6 to 20 atoms): 6 to 50 s each on 16 vCPUs (AMD EPYC, Intel Xeon).", "HSE06 band edges of a bulk crystal in our DFT code (20 atoms): 26 s on 60 vCPUs (Intel Xeon).", "HSE06 band edges of a bulk crystal in our DFT code (6 atoms): 8 s on 16 vCPUs (AMD EPYC).", "r²SCAN+rVV10 relaxation of a slab in our DFT code, 5 runs (60 to 140 atoms): 39 to 1,721 s each on 16 vCPUs (Intel Xeon).", "r²SCAN+rVV10 single point of a slab in our DFT code, 5 runs (60 to 140 atoms): 41 to 741 s each on 16 vCPUs (Intel Xeon).", "r²SCAN+rVV10 relaxation of the film that starts from the table's slab in our DFT code (60 atoms): 107 s on 16 vCPUs (Intel Xeon).", "r²SCAN+rVV10 single point of the film that starts from the table's slab in our DFT code (60 atoms): 29 s on 16 vCPUs (Intel Xeon).", "HSE06 band edges of NiTiO₃, at listed points and over the zone, in our DFT code (20 atoms): 36 s on 16 vCPUs (AMD EPYC).", "HSE06 band edges of SiO₂, at listed points and over the zone, in our DFT code (6 atoms): 9 s on 16 vCPUs (AMD EPYC)."]}